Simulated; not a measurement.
{"formula": "Rb2Y4Cu4S9", "space_group": "C2/m", "property": "effective masses", "method": {"name": "r²SCAN without spin–orbit coupling or phonons, as the bare bands' conductivity masses, averaged over each edge's carriers at 300 K", "program": "The DFT code and BoltzTraP2 26.3.1"}, "notes": ["A carrier's mass is the harmonic mean over directions.", "The distance to the next band is the least at one k-point, among the states within 0.1 eV of the edge.", "Values are capped at 50 mₑ. A heavier mass is only rough, and the interpolation's noise can make it far too light.", "Coordinates of k are in the reciprocal axes of the conventional cell.", "The remaining notes are on the crystal's structure and ground state.", "r²SCAN puts Cu's and Ag's filled d levels too high, so such a compound's gap is typically 0.6 to 1.1 eV too narrow, and can close."], "caution": "Some of these results are doubtful; see the notes after them.", "values": {"electron_mass_mₑ": 0.74, "electron_masses_by_direction_mₑ": {"along b": 0.32, "along a": 1.1, "normal to the ab plane": "over 50"}, "electron_density_of_states_mass_mₑ": 1.4, "effective_density_of_conduction_states_at_300_K_per_cm3": 4e+19, "conduction_bottom_at": "zone-boundary point k = (1, 0, 0)", "distance_to_the_next_conduction_band_eV": 0.69, "hole_mass_mₑ": 1.4, "hole_masses_by_direction_mₑ": {"along b": 0.82, "at 12° from a": 2.0, "at 12° from the normal to the ab plane": 2.7}, "hole_density_of_states_mass_mₑ": 1.7, "effective_density_of_valence_states_at_300_K_per_cm3": 5.3e+19, "valence_top_at": "Γ", "distance_to_the_next_valence_band_eV": 0.0}, "structure": {"cell": {"a": 13.843, "b": 3.953, "c": 15.968, "beta": 109.14}, "sites": [["Rb", "4i", 0.0277, 0, 0.7697], ["Y", "4i", 0.2327, 0, 0.604], ["Y", "4i", 0.3456, 0, 0.9461], ["Cu", "4i", 0.2489, 0, 0.229], ["Cu", "4i", 0.4324, 0, 0.54], ["S", "2a", 0, 0, 0], ["S", "4i", 0.1385, 0, 0.4263], ["S", "4i", 0.2966, 0, 0.1009], ["S", "4i", 0.3418, 0, 0.7772], ["S", "4i", 0.3914, 0, 0.3756]], "relaxed_in": "r²SCAN", "starting_structure": "a guess, made by putting other elements into another crystal's structure, and relaxing or resizing it with learned potentials"}, "ground_state": {"method": "r²SCAN", "program": "dft", "energy_above_hull_meV_per_atom": 1, "magnetic_order": "none"}, "notes_on_the_results": {"notes": ["Electrons, whose edge lies at the zone-boundary point k = (1, 0, 0): 0.32 mₑ along b, 1.09 along a and 590 normal to the ab plane, with a harmonic mean of 0.74. Their density-of-states mass, with all bands and valleys, is 1.36 mₑ. At the edge's own wavevector, the next band lies 0.77 eV higher. Among the states within 0.1 eV of the edge, that vertical distance falls to about 0.69 eV.", "The gap of these bands, 1.10 eV, is well under HSE06's with spin–orbit coupling, 1.87, so their edges may be other states than the real ones, or have other shapes."], "on_the_method": {"known_error": "These bands' gap is far from HSE06's, which our tests don't cover, and a light band's mass can then be off by a factor of two or more."}}, "run_times": {"this_property": ["r²SCAN single point with band energies, 6 runs (19 atoms, 36 k-points): from 5 s (bands at 33 k-points) to 49 s (bands at 320 k-points) on 16 vCPUs, summing to 2.8 min.", "BoltzTraP2, band interpolation and Boltzmann transport (19 atoms, 8 bands, 457 irreducible k-points): 14 s on 4 vCPUs (Intel Xeon).", "Together these used 45 vCPU-minutes."]}}